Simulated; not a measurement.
{"series": "On ScF₃(100) at its sixfold site, one Sc atom takes one NH₃ after another", "what_changes": "their number", "about": "These values are gathered from the members' own records, and the series may have further members that aren't given here. A pair of members is compared in the methods that have both. The methods disagree on it if two put it in opposite orders, each by more than any stated margin, and it's otherwise too close to tell if one is within that margin. Signs are counted likewise. A percentage is null where the mean size is within the margin. Agreement between methods doesn't show that they're right.", "quantities": [{"quantity": "the energy to take up the last ligand, in eV", "methods_and_checks": ["A model of a step in thermal atomic layer etching. Materials and reagents are varied systematically, so this pair needn't be a known or workable etch. Each value is the energy of its equation's right side less the left, so a large positive one is a very unfavourable step. What isn't in square brackets is a gas. Each gas is the one written molecule, though some would condense or form dimers, as those of Al and Ga do strongly. Plane-wave PAW DFT, with no zero-point terms. Learned potentials proposed the structures, r²SCAN+rVV10 converged them, and any other method is a single point on those. RPBE has no dispersion term, so can put a state that dispersion binds, as it does a large adsorbed molecule, far too high. This sort of step hasn't been checked against measurements on surfaces. With two or more ligands on the atom, one search alone can miss a far lower form. "], "members": [{"member": "1", "note": "[surface] + NH₃ → [Sc with 1 NH₃]. With 1 NH₃, 1 of the surface's own F has gone to a new site, and that state's energy includes this, on which the methods can differ much. By a learned potential, the surface with 1 NH₃ on its Sc atom is metastable by about 0.5 eV. Its own record lists a doubt.", "r²SCAN+rVV10": -1.33, "HSE06-D3(BJ)": -1.28, "rev-vdW-DF2": -1.2, "RPBE": -0.77, "ωB97M-V": -1.33}, {"member": "2", "note": "[Sc with 1 NH₃] + NH₃ → [Sc with 2 NH₃]. With 1 NH₃, 1 of the surface's own F has gone to a new site, and that state's energy includes this, on which the methods can differ much. With 2 NH₃, 1 of the surface's own F has gone to a new site, and that state's energy includes this, on which the methods can differ much. By a learned potential, the surface with 2 NH₃ on its Sc atom is metastable by about 1.2 eV. Its own record lists a doubt.", "r²SCAN+rVV10": -0.67, "HSE06-D3(BJ)": -0.32, "rev-vdW-DF2": -0.38, "RPBE": 0.56, "ωB97M-V": -0.57}], "agreement": {"margin": 0.03, "all methods but RPBE": {"on_each_member's_sign": {"agree": 2, "disagree": 0}, "on_each_pair's_order": {"agree": 1, "disagree": 0}}, "all methods": {"on_each_member's_sign": {"agree": 1, "disagree": 1}, "on_each_pair's_order": {"agree": 1, "disagree": 0}}, "HSE06-D3(BJ) against r²SCAN+rVV10": {"on_each_member's_sign": {"agree": 2, "disagree": 0}, "on_each_pair's_order": {"agree": 1, "disagree": 0}, "mean_difference": 0.2, "mean_absolute_difference_as_percent_of_the_mean_size": 20.0, "mean_absolute_difference_in_changes_between_members_as_percent_of_their_mean_size": 45.5}, "rev-vdW-DF2 against r²SCAN+rVV10": {"on_each_member's_sign": {"agree": 2, "disagree": 0}, "on_each_pair's_order": {"agree": 1, "disagree": 0}, "mean_difference": 0.21, "mean_absolute_difference_as_percent_of_the_mean_size": 21.0, "mean_absolute_difference_in_changes_between_members_as_percent_of_their_mean_size": 24.2}, "ωB97M-V against r²SCAN+rVV10": {"on_each_member's_sign": {"agree": 2, "disagree": 0}, "on_each_pair's_order": {"agree": 1, "disagree": 0}, "mean_difference": 0.05, "mean_absolute_difference_as_percent_of_the_mean_size": 5.0, "mean_absolute_difference_in_changes_between_members_as_percent_of_their_mean_size": 15.2}, "RPBE against r²SCAN+rVV10": {"on_each_member's_sign": {"agree": 1, "disagree": 1}, "on_each_pair's_order": {"agree": 1, "disagree": 0}, "mean_difference": 0.895, "mean_absolute_difference_as_percent_of_the_mean_size": 89.5, "mean_absolute_difference_in_changes_between_members_as_percent_of_their_mean_size": 101.5}}}, {"quantity": "the energy for the atom to leave with its ligands, in eV", "methods_and_checks": ["A model of a step in thermal atomic layer etching. Materials and reagents are varied systematically, so this pair needn't be a known or workable etch. Each value is the energy of its equation's right side less the left, so a large positive one is a very unfavourable step. What isn't in square brackets is a gas. Each gas is the one written molecule, though some would condense or form dimers, as those of Al and Ga do strongly. Plane-wave PAW DFT, with no zero-point terms. Learned potentials proposed the structures, r²SCAN+rVV10 converged them, and any other method is a single point on those. RPBE has no dispersion term, so can put a state that dispersion binds, as it does a large adsorbed molecule, far too high. This sort of step hasn't been checked against measurements on surfaces. With two or more ligands on the atom, one search alone can miss a far lower form. "], "members": [{"member": "1", "note": "[Sc with 1 NH₃] → [vacancy] + ScF₃(NH₃). With 1 NH₃, 1 of the surface's own F has gone to a new site, and that state's energy includes this, on which the methods can differ much. By a learned potential, the surface with 1 NH₃ on its Sc atom is metastable by about 0.5 eV. Its own record lists a doubt.", "r²SCAN+rVV10": 4.39, "HSE06-D3(BJ)": 4.88, "rev-vdW-DF2": 4.12, "RPBE": 3.75, "ωB97M-V": 4.43}, {"member": "2", "note": "[Sc with 2 NH₃] → [vacancy] + ScF₃(NH₃)₂. With 2 NH₃, 1 of the surface's own F has gone to a new site, and that state's energy includes this, on which the methods can differ much. By a learned potential, the surface with 2 NH₃ on its Sc atom is metastable by about 1.2 eV. Its own record lists a doubt.", "r²SCAN+rVV10": 3.98, "HSE06-D3(BJ)": 4.16, "rev-vdW-DF2": 3.53, "RPBE": 2.46, "ωB97M-V": 3.93}], "agreement": {"margin": 0.03, "all methods but RPBE": {"on_each_member's_sign": {"agree": 2, "disagree": 0}, "on_each_pair's_order": {"agree": 1, "disagree": 0}}, "all methods": {"on_each_member's_sign": {"agree": 2, "disagree": 0}, "on_each_pair's_order": {"agree": 1, "disagree": 0}}, "HSE06-D3(BJ) against r²SCAN+rVV10": {"on_each_member's_sign": {"agree": 2, "disagree": 0}, "on_each_pair's_order": {"agree": 1, "disagree": 0}, "mean_difference": 0.335, "mean_absolute_difference_as_percent_of_the_mean_size": 8.0, "mean_absolute_difference_in_changes_between_members_as_percent_of_their_mean_size": 75.6}, "rev-vdW-DF2 against r²SCAN+rVV10": {"on_each_member's_sign": {"agree": 2, "disagree": 0}, "on_each_pair's_order": {"agree": 1, "disagree": 0}, "mean_difference": -0.36, "mean_absolute_difference_as_percent_of_the_mean_size": 8.6, "mean_absolute_difference_in_changes_between_members_as_percent_of_their_mean_size": 43.9}, "ωB97M-V against r²SCAN+rVV10": {"on_each_member's_sign": {"agree": 2, "disagree": 0}, "on_each_pair's_order": {"agree": 1, "disagree": 0}, "mean_difference": -0.005, "mean_absolute_difference_as_percent_of_the_mean_size": 1.1, "mean_absolute_difference_in_changes_between_members_as_percent_of_their_mean_size": 22.0}, "RPBE against r²SCAN+rVV10": {"on_each_member's_sign": {"agree": 2, "disagree": 0}, "on_each_pair's_order": {"agree": 1, "disagree": 0}, "mean_difference": -1.08, "mean_absolute_difference_as_percent_of_the_mean_size": 25.8, "mean_absolute_difference_in_changes_between_members_as_percent_of_their_mean_size": 214.6}}}, {"quantity": "the energy of the whole removal from this site, in eV", "methods_and_checks": ["A model of a step in thermal atomic layer etching. Materials and reagents are varied systematically, so this pair needn't be a known or workable etch. Each value is the energy of its equation's right side less the left, so a large positive one is a very unfavourable step. What isn't in square brackets is a gas. Each gas is the one written molecule, though some would condense or form dimers, as those of Al and Ga do strongly. Plane-wave PAW DFT, with no zero-point terms. Learned potentials proposed the structures, r²SCAN+rVV10 converged them, and any other method is a single point on those. RPBE has no dispersion term, so can put a state that dispersion binds, as it does a large adsorbed molecule, far too high. This sort of step hasn't been checked against measurements on surfaces. With two or more ligands on the atom, one search alone can miss a far lower form. "], "members": [{"member": "1", "note": "[surface] + NH₃ → [vacancy] + ScF₃(NH₃). Its own record lists a doubt.", "r²SCAN+rVV10": 3.06, "HSE06-D3(BJ)": 3.6, "rev-vdW-DF2": 2.92, "RPBE": 2.98, "ωB97M-V": 3.11}, {"member": "2", "note": "[surface] + 2 NH₃ → [vacancy] + ScF₃(NH₃)₂. Its own record lists a doubt.", "r²SCAN+rVV10": 1.98, "HSE06-D3(BJ)": 2.57, "rev-vdW-DF2": 1.96, "RPBE": 2.24, "ωB97M-V": 2.04}], "agreement": {"margin": 0.03, "all methods but RPBE": {"on_each_member's_sign": {"agree": 2, "disagree": 0}, "on_each_pair's_order": {"agree": 1, "disagree": 0}}, "all methods": {"on_each_member's_sign": {"agree": 2, "disagree": 0}, "on_each_pair's_order": {"agree": 1, "disagree": 0}}, "HSE06-D3(BJ) against r²SCAN+rVV10": {"on_each_member's_sign": {"agree": 2, "disagree": 0}, "on_each_pair's_order": {"agree": 1, "disagree": 0}, "mean_difference": 0.565, "mean_absolute_difference_as_percent_of_the_mean_size": 22.4, "mean_absolute_difference_in_changes_between_members_as_percent_of_their_mean_size": 4.6}, "rev-vdW-DF2 against r²SCAN+rVV10": {"on_each_member's_sign": {"agree": 2, "disagree": 0}, "on_each_pair's_order": {"agree": 1, "disagree": 0}, "mean_difference": -0.08, "mean_absolute_difference_as_percent_of_the_mean_size": 3.2, "mean_absolute_difference_in_changes_between_members_as_percent_of_their_mean_size": 11.1}, "ωB97M-V against r²SCAN+rVV10": {"on_each_member's_sign": {"agree": 2, "disagree": 0}, "on_each_pair's_order": {"agree": 1, "disagree": 0}, "mean_difference": 0.055, "mean_absolute_difference_as_percent_of_the_mean_size": 2.2, "mean_absolute_difference_in_changes_between_members_as_percent_of_their_mean_size": 0.9}, "RPBE against r²SCAN+rVV10": {"on_each_member's_sign": {"agree": 2, "disagree": 0}, "on_each_pair's_order": {"agree": 1, "disagree": 0}, "mean_difference": 0.09, "mean_absolute_difference_as_percent_of_the_mean_size": 6.7, "mean_absolute_difference_in_changes_between_members_as_percent_of_their_mean_size": 31.5}}}, {"quantity": "the energy of the whole removal from the bulk crystal, in eV", "methods_and_checks": ["A model of a step in thermal atomic layer etching. Materials and reagents are varied systematically, so this pair needn't be a known or workable etch. Each value is the energy of its equation's right side less the left, so a large positive one is a very unfavourable step. What isn't in square brackets is a gas. Each gas is the one written molecule, though some would condense or form dimers, as those of Al and Ga do strongly. Plane-wave PAW DFT, with no zero-point terms. Learned potentials proposed the structures, r²SCAN+rVV10 converged them, and any other method is a single point on those. RPBE has no dispersion term, so can put a state that dispersion binds, as it does a large adsorbed molecule, far too high. This sort of step hasn't been checked against measurements on surfaces. With two or more ligands on the atom, one search alone can miss a far lower form. "], "members": [{"member": "1", "note": "[Sc's share of the crystal] + NH₃ → ScF₃(NH₃). Its own record lists a doubt.", "r²SCAN+rVV10": 2.25, "HSE06-D3(BJ)": 2.22, "rev-vdW-DF2": 1.84, "RPBE": 1.26, "ωB97M-V": 2.3}, {"member": "2", "note": "[Sc's share of the crystal] + 2 NH₃ → ScF₃(NH₃)₂. Its own record lists a doubt.", "r²SCAN+rVV10": 1.17, "HSE06-D3(BJ)": 1.19, "rev-vdW-DF2": 0.88, "RPBE": 0.52, "ωB97M-V": 1.23}], "agreement": {"margin": 0.03, "all methods but RPBE": {"on_each_member's_sign": {"agree": 2, "disagree": 0}, "on_each_pair's_order": {"agree": 1, "disagree": 0}}, "all methods": {"on_each_member's_sign": {"agree": 2, "disagree": 0}, "on_each_pair's_order": {"agree": 1, "disagree": 0}}, "HSE06-D3(BJ) against r²SCAN+rVV10": {"on_each_member's_sign": {"agree": 2, "disagree": 0}, "on_each_pair's_order": {"agree": 1, "disagree": 0}, "mean_difference": -0.005, "mean_absolute_difference_as_percent_of_the_mean_size": 1.5, "mean_absolute_difference_in_changes_between_members_as_percent_of_their_mean_size": 4.6}, "rev-vdW-DF2 against r²SCAN+rVV10": {"on_each_member's_sign": {"agree": 2, "disagree": 0}, "on_each_pair's_order": {"agree": 1, "disagree": 0}, "mean_difference": -0.35, "mean_absolute_difference_as_percent_of_the_mean_size": 20.5, "mean_absolute_difference_in_changes_between_members_as_percent_of_their_mean_size": 11.1}, "ωB97M-V against r²SCAN+rVV10": {"on_each_member's_sign": {"agree": 2, "disagree": 0}, "on_each_pair's_order": {"agree": 1, "disagree": 0}, "mean_difference": 0.055, "mean_absolute_difference_as_percent_of_the_mean_size": 3.2, "mean_absolute_difference_in_changes_between_members_as_percent_of_their_mean_size": 0.9}, "RPBE against r²SCAN+rVV10": {"on_each_member's_sign": {"agree": 2, "disagree": 0}, "on_each_pair's_order": {"agree": 1, "disagree": 0}, "mean_difference": -0.82, "mean_absolute_difference_as_percent_of_the_mean_size": 48.0, "mean_absolute_difference_in_changes_between_members_as_percent_of_their_mean_size": 31.5}}}]}